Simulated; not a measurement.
{"material": "amorphous Al₅₂Si₂₆Ta₁₅Ti₇ oxide", "family": "silicate, aluminate and oxynitride glasses", "design": {"Al": 52, "Mg": 0, "Sr": 0, "La": 0, "Y": 0, "Sc": 0, "Ta": 15, "Ti": 7, "nitrogen": 0}, "nominal_atomic_percent": {"Al": 18.47, "Si": 9.24, "Ta": 5.33, "Ti": 2.49, "O": 64.48}, "method": "One small cell of this glass, which a learned potential quenched from the melt. r²SCAN in the DFT code relaxed the atoms without spin, in a cell whose volume the potential had set, and HSE06 was run on the result. A gap lies between a cell's highest filled and lowest empty levels at Γ, so tail and defect states count. The formation energy is from the elements' crystals and O₂ and N₂ molecules, with no correction. The quench is many orders of magnitude faster than any real melt's, and the glass has no hydrogen or pores, so a deposited film may be denser or lighter. This composition may crystallise or unmix when it is really melted.", "check_against_measurements": "None of these values has been checked against measurements.", "atoms_in_the_cell": {"Al": 14, "O": 49, "Si": 7, "Ta": 4, "Ti": 2}, "shows_crystalline_order": false, "formation_energy_ev_per_atom": -3.034, "r2scan_gap_ev": 3.833, "hse06_gap_ev": 5.184, "relaxation": {"converged": true, "steps": 9, "energy_change_ev": -0.132, "largest_force_left_ev_per_angstrom": 0.036}, "structure_from_the_learned_potential": {"cubic_cell_side_angstrom": 10.108, "positions_angstrom": {"Al": [[0.819, 2.667, 9.431], [2.151, 0.082, 6.673], [4.979, 7.662, 2.728], [9.321, 1.218, 7.174], [3.541, 7.309, 5.385], [4.317, 0.054, 4.64], [1.087, 5.68, 5.592], [4.931, 9.686, 7.325], [8.773, 3.946, 6.003], [2.893, 0.257, 9.656], [7.376, 0.921, 5.27], [9.607, 0.508, 9.799], [1.682, 2.471, 5.293], [1.836, 6.657, 2.72]], "O": [[4.022, 4.659, 7.925], [5.626, 3.751, 2.904], [5.715, 0.326, 5.823], [0.378, 4.045, 5.53], [3.41, 0.396, 7.962], [1.274, 0.928, 9.751], [8.207, 2.285, 6.16], [6.555, 1.893, 1.225], [2.062, 6.032, 7.003], [2.473, 6.076, 9.678], [3.959, 1.282, 0.437], [4.497, 5.749, 5.481], [9.238, 5.044, 9.99], [4.2, 8.45, 4.075], [5.59, 3.633, 5.876], [9.803, 6.771, 5.344], [1.616, 3.86, 8.542], [1.06, 8.823, 6.515], [6.07, 9.265, 8.595], [4.887, 7.002, 9.83], [7.623, 7.684, 6.023], [8.644, 10.029, 6.006], [3.313, 3.482, 1.888], [3.878, 8.523, 6.556], [7.825, 4.886, 4.755], [3.447, 6.954, 1.912], [0.903, 1.461, 6.602], [7.556, 1.192, 3.585], [2.185, 6.593, 4.447], [9.383, 2.054, 8.805], [8.435, 4.732, 7.476], [2.859, 0.802, 5.245], [8.515, 8.375, 3.371], [8.521, 3.235, 2.241], [9.556, 7.002, 8.175], [1.449, 2.501, 3.549], [2.854, 8.712, 0.004], [6.14, 6.564, 3.564], [8.907, 0.752, 1.241], [4.635, 0.978, 3.217], [8.384, 8.156, 0.647], [7.212, 6.443, 9.11], [8.74, 6.114, 2.41], [1.174, 4.998, 2.518], [2.943, 3.613, 5.707], [9.275, 9.701, 8.329], [0.778, 3.177, 1.018], [0.65, 7.705, 2.005], [5.867, 8.522, 1.536]], "Si": [[4.189, 4.323, 6.371], [3.392, 7.24, 0.225], [8.608, 5.765, 8.659], [2.489, 5.171, 8.323], [9.139, 7.699, 2.008], [1.778, 3.43, 2.31], [7.931, 1.686, 2.111]], "Ta": [[6.535, 8.032, 9.932], [9.385, 8.352, 6.837], [4.787, 2.151, 1.856], [5.977, 4.786, 4.342]], "Ti": [[9.476, 4.588, 1.595], [8.131, 6.964, 4.479]]}}, "structure_relaxed_by_dft": {"cubic_cell_side_angstrom": 10.108, "positions_angstrom": {"Al": [[0.806, 2.693, 9.425], [2.132, 0.141, 6.677], [4.972, 7.657, 2.73], [9.317, 1.226, 7.205], [3.565, 7.286, 5.399], [4.326, 0.053, 4.651], [1.077, 5.693, 5.591], [4.944, 9.646, 7.344], [8.77, 3.949, 6.018], [2.882, 0.227, 9.647], [7.391, 0.923, 5.286], [9.617, 0.527, 9.81], [1.644, 2.511, 5.281], [1.824, 6.686, 2.722]], "O": [[4.03, 4.652, 7.914], [5.634, 3.72, 2.929], [5.723, 0.316, 5.831], [0.363, 4.062, 5.523], [3.41, 0.373, 7.953], [1.284, 0.951, 9.733], [8.214, 2.29, 6.182], [6.564, 1.877, 1.225], [2.06, 6.029, 6.996], [2.479, 6.04, 9.667], [3.977, 1.173, 0.479], [4.502, 5.72, 5.451], [9.263, 5.04, 9.968], [4.195, 8.445, 4.078], [5.572, 3.607, 5.838], [9.8, 6.808, 5.395], [1.605, 3.855, 8.499], [1.084, 8.842, 6.543], [6.099, 9.286, 8.633], [4.873, 7.024, 9.79], [7.614, 7.724, 5.982], [8.658, 10.031, 6.031], [3.325, 3.449, 1.852], [3.964, 8.437, 6.595], [7.84, 4.89, 4.769], [3.434, 6.959, 1.892], [0.892, 1.489, 6.606], [7.573, 1.223, 3.601], [2.18, 6.607, 4.453], [9.369, 2.067, 8.829], [8.439, 4.752, 7.48], [2.864, 0.782, 5.241], [8.479, 8.356, 3.371], [8.507, 3.26, 2.215], [9.497, 7.034, 8.178], [1.444, 2.533, 3.535], [2.79, 8.674, 10.074], [6.115, 6.545, 3.566], [8.941, 0.763, 1.269], [4.661, 0.975, 3.217], [8.371, 8.175, 0.655], [7.178, 6.41, 9.145], [8.771, 6.114, 2.388], [1.196, 5.019, 2.504], [2.937, 3.599, 5.706], [9.298, 9.723, 8.337], [0.785, 3.198, 1.015], [0.638, 7.75, 2.031], [5.841, 8.519, 1.534]], "Si": [[4.189, 4.307, 6.349], [3.374, 7.224, 0.201], [8.581, 5.775, 8.671], [2.5, 5.155, 8.301], [9.129, 7.709, 2.01], [1.791, 3.452, 2.295], [7.936, 1.7, 2.11]], "Ta": [[6.52, 8.015, 9.945], [9.415, 8.366, 6.834], [4.786, 2.117, 1.833], [6.002, 4.764, 4.334]], "Ti": [[9.483, 4.592, 1.574], [8.118, 6.959, 4.496]]}}, "run_times": ["a learned potential's quench at 7 K/ps in LAMMPS, 4 melts to a run, 4 runs (397 to 403 atoms): 2,695 to 2,879 s each on 4 vCPUs (Intel Xeon).", "a learned potential's quench of 6 small cells in LAMMPS (76 atoms): 189 s on 4 vCPUs (AMD EPYC).", "r²SCAN relaxation, 6 runs (76 to 82 atoms): 29 to 122 s each on 16 vCPUs (AMD EPYC, Intel Xeon).", "r²SCAN single point, 6 runs (76 to 82 atoms): 7 to 14 s each on 16 vCPUs (AMD EPYC, Intel Xeon).", "HSE06 single point, 6 runs (76 to 82 atoms): 14 to 43 s each on 16 vCPUs (AMD EPYC, Intel Xeon)."]}